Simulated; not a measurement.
{"material": "amorphous Y₄₂Al₃₂Si₂₆ oxide", "family": "silicate, aluminate and oxynitride glasses", "design": {"Al": 32, "Mg": 0, "Sr": 0, "La": 0, "Y": 42, "Sc": 0, "Ta": 0, "Ti": 0, "nitrogen": 0}, "nominal_atomic_percent": {"Y": 15.97, "Al": 12.17, "Si": 9.89, "O": 61.98}, "method": "One small cell of this glass, which a learned potential quenched from the melt. r²SCAN in the DFT code relaxed the atoms without spin, in a cell whose volume the potential had set, and HSE06 was run on the result. A gap lies between a cell's highest filled and lowest empty levels at Γ, so tail and defect states count. The formation energy is from the elements' crystals and O₂ and N₂ molecules, with no correction. The quench is many orders of magnitude faster than any real melt's, and the glass has no hydrogen or pores, so a deposited film may be denser or lighter. This composition may crystallise or unmix when it is really melted.", "check_against_measurements": "None of these values has been checked against measurements.", "atoms_in_the_cell": {"Al": 9, "O": 49, "Si": 8, "Y": 13}, "shows_crystalline_order": false, "formation_energy_ev_per_atom": -3.376, "r2scan_gap_ev": 4.362, "hse06_gap_ev": 5.43, "relaxation": {"converged": true, "steps": 7, "energy_change_ev": -0.099, "largest_force_left_ev_per_angstrom": 0.02}, "structure_from_the_learned_potential": {"cubic_cell_side_angstrom": 10.124, "positions_angstrom": {"Al": [[7.813, 7.671, 0.478], [1.696, 0.681, 9.272], [1.825, 9.866, 6.189], [7.969, 5.632, 2.475], [7.24, 8.938, 2.708], [4.92, 4.237, 2.769], [0.848, 7.057, 7.201], [6.671, 3.3, 0.81], [9.044, 7.451, 4.649]], "O": [[8.108, 8.931, 4.24], [4.703, 2.379, 7.847], [2.908, 3.545, 5.877], [6.625, 4.492, 2.153], [9.305, 7.52, 6.512], [5.305, 5.273, 8.568], [1.702, 7.528, 1.461], [7.385, 3.902, 9.453], [3.367, 1.071, 9.723], [8.395, 9.208, 1.359], [6.101, 7.68, 10.111], [3.304, 7.123, 9.692], [0.952, 5.475, 6.431], [8.739, 0.955, 7.56], [0.783, 6.742, 8.963], [3.913, 5.461, 1.916], [1.405, 0.927, 7.523], [2.455, 0.479, 2.499], [1.348, 9.208, 9.805], [9.744, 3.566, 7.902], [8.178, 2.762, 4.099], [7.85, 2.113, 1.412], [3.249, 0.462, 5.412], [4.636, 9.767, 7.83], [5.654, 9.634, 2.496], [1.948, 8.314, 6.911], [6.305, 0.981, 5.44], [0.192, 1.648, 9.461], [2.711, 5.903, 4.525], [4.577, 7.659, 3.917], [0.318, 7.407, 3.641], [8.774, 6.258, 0.914], [10.05, 1.534, 2.793], [7.872, 6.001, 8.043], [8.411, 8.396, 8.978], [4.422, 6.906, 6.308], [0.021, 2.263, 5.936], [6.746, 8.183, 6.877], [6.01, 0.973, 9.753], [4.914, 3.186, 0.928], [5.139, 5.011, 4.434], [6.968, 7.222, 2.334], [1.589, 4.628, 0.548], [8.397, 5.854, 4.243], [6.93, 3.979, 6.724], [0.98, 4.101, 4.224], [0.668, 10.032, 4.85], [9.303, 4.166, 2.112], [4.252, 2.696, 3.438]], "Si": [[4.73, 1.028, 8.702], [1.755, 7.649, 9.96], [1.953, 4.722, 5.393], [8.03, 7.606, 7.612], [10.088, 1.956, 7.638], [4.289, 6.352, 4.823], [8.883, 2.646, 2.624], [6.775, 4.721, 8.156]], "Y": [[8.229, 0.564, 9.719], [9.007, 4.194, 5.709], [3.613, 4.617, 9.976], [9.745, 4.669, 9.794], [1.883, 1.869, 4.209], [1.28, 5.652, 2.549], [4.732, 7.521, 1.722], [5.083, 9.36, 5.515], [5.104, 2.849, 5.736], [0.671, 9.362, 2.628], [4.357, 1.134, 1.788], [8.503, 0.821, 5.3], [4.933, 7.59, 8.268]]}}, "structure_relaxed_by_dft": {"cubic_cell_side_angstrom": 10.124, "positions_angstrom": {"Al": [[7.825, 7.671, 0.468], [1.687, 0.701, 9.255], [1.84, 9.873, 6.191], [7.964, 5.632, 2.47], [7.248, 8.944, 2.702], [4.902, 4.226, 2.767], [0.875, 7.059, 7.172], [6.649, 3.306, 0.805], [9.06, 7.453, 4.645]], "O": [[8.155, 8.948, 4.207], [4.691, 2.391, 7.849], [2.887, 3.534, 5.871], [6.608, 4.513, 2.136], [9.319, 7.535, 6.51], [5.345, 5.286, 8.624], [1.569, 7.535, 1.425], [7.411, 3.87, 9.458], [3.357, 1.088, 9.729], [8.408, 9.209, 1.354], [6.114, 7.725, 10.099], [3.315, 7.117, 9.756], [0.951, 5.487, 6.385], [8.723, 0.968, 7.558], [0.828, 6.711, 8.926], [3.887, 5.47, 1.932], [1.392, 0.952, 7.504], [2.437, 0.469, 2.496], [1.414, 9.198, 9.714], [9.784, 3.567, 7.905], [8.144, 2.805, 4.111], [7.802, 2.106, 1.444], [3.262, 0.484, 5.426], [4.633, 9.779, 7.844], [5.659, 9.632, 2.478], [1.982, 8.308, 6.878], [6.281, 0.983, 5.403], [0.172, 1.645, 9.462], [2.74, 5.889, 4.513], [4.616, 7.643, 3.95], [0.359, 7.42, 3.676], [8.769, 6.246, 0.903], [9.979, 1.506, 2.838], [7.905, 5.982, 8.046], [8.449, 8.381, 8.979], [4.426, 6.817, 6.341], [10.104, 2.267, 5.92], [6.754, 8.168, 6.901], [5.99, 0.999, 9.764], [4.896, 3.205, 0.944], [5.148, 4.976, 4.427], [6.983, 7.232, 2.323], [1.597, 4.593, 0.57], [8.405, 5.865, 4.233], [6.925, 3.966, 6.751], [0.985, 4.103, 4.197], [0.682, 10.046, 4.859], [9.297, 4.148, 2.1], [4.205, 2.689, 3.425]], "Si": [[4.719, 1.046, 8.708], [1.755, 7.645, 9.943], [1.958, 4.714, 5.365], [8.047, 7.589, 7.615], [10.08, 1.954, 7.624], [4.322, 6.322, 4.836], [8.851, 2.65, 2.641], [6.79, 4.714, 8.18]], "Y": [[8.19, 0.559, 9.7], [9.001, 4.206, 5.727], [3.613, 4.632, 9.983], [9.758, 4.627, 9.822], [1.866, 1.873, 4.217], [1.331, 5.664, 2.554], [4.78, 7.535, 1.735], [5.069, 9.384, 5.531], [5.088, 2.851, 5.749], [0.632, 9.364, 2.642], [4.346, 1.143, 1.797], [8.505, 0.832, 5.288], [4.909, 7.595, 8.272]]}}, "run_times": ["a learned potential's quench at 7 K/ps in LAMMPS, 4 melts to a run, 4 runs (397 to 400 atoms): 2,935 to 3,519 s each on 4 vCPUs (AMD EPYC, Intel Xeon).", "a learned potential's quench of 6 small cells in LAMMPS (79 atoms): 164 s on 4 vCPUs (Intel Xeon).", "r²SCAN relaxation, 6 runs (79 to 81 atoms): 19 to 61 s each on 16 vCPUs (AMD EPYC, Intel Xeon).", "r²SCAN single point, 6 runs (79 to 81 atoms): 6 to 23 s each on 16 vCPUs (AMD EPYC).", "HSE06 single point, 6 runs (79 to 81 atoms): 13 to 39 s each on 16 vCPUs (AMD EPYC, Intel Xeon)."]}